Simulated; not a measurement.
{"material": "amorphous Si₅₃Ta₄₁Ti₆ oxynitride with 9% N", "family": "silicate, aluminate and oxynitride glasses", "design": {"Al": 0, "Mg": 0, "Sr": 0, "La": 0, "Y": 0, "Sc": 0, "Ta": 41, "Ti": 6, "nitrogen": 9}, "nominal_atomic_percent": {"Si": 17.04, "Ta": 13.18, "Ti": 1.93, "O": 61.74, "N": 6.11}, "method": "One small cell of this glass, which a learned potential quenched from the melt. r²SCAN in the DFT code relaxed the atoms without spin, in a cell whose volume the potential had set, and HSE06 was run on the result. A gap lies between a cell's highest filled and lowest empty levels at Γ, so tail and defect states count. The formation energy is from the elements' crystals and O₂ and N₂ molecules, with no correction. The quench is many orders of magnitude faster than any real melt's, and the glass has no hydrogen or pores, so a deposited film may be denser or lighter. This composition may crystallise, unmix or lose nitrogen when it is really melted.", "check_against_measurements": "None of these values has been checked against measurements.", "atoms_in_the_cell": {"N": 5, "O": 52, "Si": 14, "Ta": 11, "Ti": 2}, "shows_crystalline_order": false, "formation_energy_ev_per_atom": -2.741, "r2scan_gap_ev": 3.108, "hse06_gap_ev": 4.171, "relaxation": {"converged": true, "steps": 9, "energy_change_ev": -0.303, "largest_force_left_ev_per_angstrom": 0.046}, "structure_from_the_learned_potential": {"cubic_cell_side_angstrom": 10.917, "positions_angstrom": {"N": [[10.575, 4.694, 10.691], [10.877, 0.09, 3.965], [0.396, 9.262, 6.253], [2.678, 5.832, 10.89], [8.796, 8.263, 8.428]], "O": [[1.193, 8.095, 9.244], [9.78, 8.057, 4.328], [8.51, 8.118, 1.815], [9.086, 3.188, 6.014], [4.553, 1.924, 1.237], [1.303, 7.089, 4.655], [6.007, 3.166, 4.378], [2.479, 10.581, 5.26], [6.782, 7.84, 3.769], [6.326, 2.206, 7.148], [4.454, 7.695, 6.824], [3.567, 8.491, 1.267], [4.479, 9.106, 4.082], [3.562, 2.966, 3.536], [8.851, 5.722, 4.912], [9.89, 5.961, 2.228], [5.09, 4.526, 2.021], [6.295, 9.573, 1.712], [4.536, 6.673, 3.48], [10.076, 2.46, 3.45], [4.065, 3.501, 10.074], [7.313, 5.459, 2.807], [0.888, 7.55, 0.971], [2.867, 1.101, 10.325], [1.424, 5.188, 2.808], [8.241, 2.7, 9.446], [5.873, 6.852, 1.074], [7.671, 10.883, 8.394], [3.011, 5.051, 4.862], [8.3, 5.728, 7.607], [9.216, 2.298, 1.146], [0.336, 1.08, 6.273], [8.683, 10.727, 2.112], [7.111, 7.73, 6.31], [10.192, 10.218, 8.922], [10.589, 6.958, 6.746], [0.603, 2.38, 9.976], [4.994, 0.515, 5.111], [8.081, 0.886, 5.046], [5.521, 1.352, 9.79], [10.451, 4.075, 8.054], [6.287, 7.204, 8.695], [3.413, 0.396, 2.957], [1.976, 2.271, 1.532], [7.301, 4.624, 0.38], [5.622, 5.497, 5.372], [0.469, 0.415, 0.82], [8.117, 9.777, 10.688], [4.177, 5.646, 8.582], [0.425, 4.737, 5.363], [1.92, 4.343, 8.862], [3.873, 8.109, 9.431]], "Si": [[7.63, 7.2, 7.772], [0.059, 7.827, 5.36], [4.683, 7.181, 8.381], [4.249, 1.981, 10.566], [0.86, 10.68, 5.394], [8.611, 9.799, 9.169], [7.894, 9.514, 1.352], [1.521, 5.467, 4.413], [1.464, 1.525, 0.14], [3.249, 4.838, 9.647], [0.458, 3.917, 9.349], [3.805, 10.579, 4.349], [3.371, 1.916, 2.355], [6.374, 5.358, 1.505]], "Ta": [[10.215, 0.843, 2.293], [5.551, 7.347, 5.246], [9.713, 4.985, 6.458], [10.768, 8.59, 8.061], [2.47, 7.663, 10.758], [6.402, 1.711, 5.364], [8.595, 6.84, 3.324], [5.115, 8.156, 2.271], [8.885, 3.661, 0.007], [9.829, 1.705, 5.136], [4.61, 4.605, 3.898]], "Ti": [[0.532, 5.789, 1.298], [6.961, 1.585, 8.747]]}}, "structure_relaxed_by_dft": {"cubic_cell_side_angstrom": 10.917, "positions_angstrom": {"N": [[10.572, 4.701, 10.668], [0.013, 0.105, 3.899], [0.413, 9.262, 6.204], [2.712, 5.852, 10.889], [8.786, 8.305, 8.381]], "O": [[1.155, 7.952, 9.185], [9.823, 8.0, 4.272], [8.506, 8.129, 1.827], [9.03, 3.183, 6.049], [4.592, 1.896, 1.226], [1.34, 7.058, 4.677], [6.037, 3.188, 4.434], [2.492, 10.63, 5.257], [6.766, 7.84, 3.759], [6.321, 2.183, 7.167], [4.454, 7.664, 6.843], [3.551, 8.441, 1.298], [4.461, 9.097, 4.095], [3.636, 2.934, 3.542], [8.815, 5.754, 4.95], [9.736, 5.879, 2.17], [5.044, 4.519, 2.033], [6.29, 9.558, 1.676], [4.546, 6.649, 3.504], [9.983, 2.457, 3.437], [4.094, 3.509, 10.113], [7.25, 5.424, 2.905], [0.821, 7.523, 0.95], [2.889, 1.105, 10.312], [1.348, 5.189, 2.785], [8.236, 2.763, 9.446], [5.864, 6.833, 1.138], [7.771, 0.035, 8.414], [2.986, 5.002, 4.816], [8.303, 5.752, 7.621], [9.308, 2.337, 1.102], [0.297, 1.069, 6.232], [8.671, 10.756, 2.106], [7.078, 7.704, 6.296], [10.261, 10.156, 8.977], [10.563, 6.952, 6.732], [0.645, 2.405, 9.974], [5.016, 0.51, 5.078], [8.081, 0.882, 5.039], [5.544, 1.345, 9.782], [10.506, 4.126, 8.032], [6.295, 7.264, 8.713], [3.416, 0.382, 2.936], [2.019, 2.27, 1.528], [7.299, 4.644, 0.442], [5.59, 5.503, 5.425], [0.486, 0.437, 0.803], [8.134, 9.792, 10.691], [4.253, 5.636, 8.602], [0.374, 4.719, 5.329], [1.966, 4.37, 8.869], [3.835, 8.083, 9.442]], "Si": [[7.62, 7.22, 7.765], [0.078, 7.81, 5.346], [4.691, 7.194, 8.404], [4.271, 1.972, 10.563], [0.867, 10.688, 5.361], [8.653, 9.803, 9.176], [7.893, 9.52, 1.354], [1.484, 5.443, 4.385], [1.494, 1.545, 0.133], [3.298, 4.847, 9.647], [0.493, 3.937, 9.344], [3.809, 10.579, 4.329], [3.414, 1.911, 2.346], [6.365, 5.34, 1.575]], "Ta": [[10.232, 0.845, 2.276], [5.515, 7.342, 5.263], [9.679, 5.0, 6.454], [10.791, 8.582, 8.026], [2.439, 7.65, 10.766], [6.403, 1.708, 5.386], [8.526, 6.864, 3.343], [5.109, 8.16, 2.271], [8.899, 3.717, 0.017], [9.797, 1.751, 5.13], [4.617, 4.615, 3.911]], "Ti": [[0.403, 5.812, 1.324], [6.995, 1.613, 8.774]]}}, "run_times": ["a learned potential's quench at 7 K/ps in LAMMPS, 4 melts to a run, 4 runs (398 to 401 atoms): 3,429 to 3,519 s each on 4 vCPUs (AMD EPYC).", "a learned potential's quench of 6 small cells in LAMMPS (81 atoms): 168 s on 4 vCPUs (AMD EPYC).", "r²SCAN relaxation, 6 runs (81 to 84 atoms): 44 to 322 s each on 16 vCPUs (AMD EPYC, Intel Xeon).", "r²SCAN single point, 6 runs (81 to 84 atoms): 7 to 12 s each on 16 vCPUs (AMD EPYC, Intel Xeon).", "HSE06 single point, 6 runs (81 to 84 atoms): 19 to 38 s each on 16 vCPUs (AMD EPYC, Intel Xeon)."]}